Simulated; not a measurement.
{"subject": "a clean grain boundary", "material": "CuAl2 (θ phase)", "boundary": "Σ13 (510)[001] symmetric tilt boundary", "method": "Plane-wave PAW DFT in our DFT code, at 0 K, without vibrations or spin–orbit coupling. The cell is a periodic bicrystal of 132 atoms, with two equivalent boundaries about 13 Å apart. r²SCAN relaxed its atoms (to 0.01 eV/Å, from a shaken start in place of the program's test for saddles) and its third vector, with the other two held at r²SCAN's bulk lattice. The boundary's energy is the bicrystal's excess over the perfect crystal, on the same k-points in the plane. The work of separation is the energy to part one boundary into two faces in the same repeat, so it has no plastic work and no larger reconstruction. The faces are as the cut leaves them, and may keep part of the boundary. r²SCAN relaxed the faces on a coarser mesh, and their energy is on the bicrystal's. The values in PBEsol and RPBE are single points on r²SCAN's structures, scaled evenly to each method's own bulk volume. The bicrystal's mesh has 48 k-points, a Gaussian smearing of 0.15 eV is extrapolated to none, and the smooth cutoff's middle is 450 eV in r²SCAN, 450 eV in PBEsol and 450 eV in RPBE. The search for lower electronic states was on for these energies.", "search": "Potentials only proposed the structures. 5,297 trials, many with annealing, varied the grains' slide and the boundary's number of atoms, in one coincidence cell alone, at the crystal's own composition. Most ran on the learned potential NEP89, and the learned potential PET-MAD ranked the best. The first two searches, which were independent, ended on the same energy. r²SCAN relaxed 3 candidates, and this is the lowest that ended soundly, or the simplest within 0.003 J/m² plus 0.7% of it. The cut is the weakest that the potential found among 115 flat and wavy ones, with the two weakest compared in r²SCAN.", "lab_check": "Our energies of conducting compounds' boundaries have no lab check, as we found no usable measurement.", "our_tests": "These are of samples from all our crystals. Of 62 boundaries searched again, about three times as long and from other seeds, 4 fell by 3 to 5% in energy and no other by over 1%. In 30, grains 1.7 times as thick changed the energy by 1.3% on average (at most 6.5%), and the excess volume by 0.03 Å (10% of its mean). Relaxing 13 again, with no symmetry and the program's own tolerances and test for saddles, left 12 within 0.5%, while one grain of the other transformed. On six, VASP's r²SCAN was within 3% of our DFT code's in the work of separation, and in the energy within 4%, or 0.003 J/m² for a twin of 0.02.", "doubts": ["Its work of separation is an upper bound, as a larger repeat or a further search may find a weaker cut.", "Some of these results are doubtful; see the notes after them."], "geometry": {"relation": "The upper grain is the lower one turned by 180° about the boundary's normal.", "disorientation_deg": 22.6, "lower_grain's_directions": {"x": "[001]", "y": "[1-50]"}, "r²SCAN_lattice_constants_A": [6.001, 6.001, 4.8], "in_series": ["symmetric tilt about [001], at 22.6° (the tilt angle, which is 0° on (100))"]}, "boundary_energy_J_m2": {"r²SCAN": 0.468, "PBEsol": 0.491, "RPBE": 0.425}, "work_of_separation_J_m2": {"r²SCAN": 2.19, "PBEsol": 2.43, "RPBE": 1.78}, "agreement": "The methods agree on the sign of the boundary's energy, and span 14% of r²SCAN's value. The methods agree on the sign of the work of separation, and span 30% of r²SCAN's value.", "r²SCAN_form": {"about": "A bond joins unlike atoms within 3.2 Å, so any between like atoms go uncounted. An atom is disturbed if its nearest shells, of twelve or more atoms, lie, as a root mean square, over a tenth of the shortest bond from their places in either grain. A hole's radius is the distance from its middle to the nearest nucleus. Counts are for one boundary.", "excess_volume_A3_per_A2": 0.02, "repeat_in_coincidence_cells": 1, "repeat's_area_A2": 73.4, "the_boundary's_plane_is": "no mirror or glide plane", "disturbed_atoms_per_nm2": 49.0, "net_bonds_missing_per_nm2": 5.4, "bonds_cut_in_separation_per_nm2": 21.8, "shortest_distances_A": {"bicrystal": {"Al–Al": 2.63, "Al–Cu": 2.35, "Cu–Cu": 2.38}, "bulk": {"Al–Al": 2.7, "Al–Cu": 2.56, "Cu–Cu": 2.4}}, "roomiest_hole's_radius_A": {"bicrystal": 2.18, "bulk": 1.85}}, "r²SCAN_sites": {"about": "The 12 most disturbed of the boundary's unlike sites, and then the bulk's.", "columns": ["element", "height_over_the_boundary_A", "in_each_repeat", "bonds", "shortest_bond_A", "mean_bond_A", "voronoi_volume_A3"], "rows": [["Cu", -0.8, 1, 7, 2.5, 2.58, 14.1], ["Al", 0.4, 1, 4, 2.51, 2.58, 15.4], ["Cu", -0.24, 1, 8, 2.47, 2.57, 12.7], ["Al", 0.33, 1, 3, 2.5, 2.51, 16.1], ["Cu", 1.14, 1, 8, 2.37, 2.49, 12.6], ["Cu", -0.32, 1, 9, 2.5, 2.55, 12.6], ["Al", -0.88, 1, 5, 2.47, 2.58, 15.2], ["Al", -1.25, 1, 5, 2.5, 2.57, 15.6], ["Al", -1.23, 1, 4, 2.37, 2.46, 14.7], ["Al", 1.27, 1, 4, 2.5, 2.55, 16.1], ["Al", 1.08, 1, 4, 2.47, 2.51, 15.2], ["Al", 0.56, 1, 5, 2.35, 2.56, 14.4], ["Cu", "bulk", null, 8, 2.56, 2.56, 12.1], ["Al", "bulk", null, 4, 2.56, 2.56, 15.6]]}, "r²SCAN_other_forms": [{"repeat_in_coincidence_cells": 1, "boundary_energy_J_m2": 0.477, "excess_volume_A3_per_A2": 0.02}, {"repeat_in_coincidence_cells": 1, "boundary_energy_J_m2": 0.529, "excess_volume_A3_per_A2": 0.04}], "r²SCAN_structure": {"about": "The relaxed bicrystal, in Cartesian Å. One boundary lies at z = 12.97, and the other at about 0.", "cell": [[4.8, 0.0, 0.0], [-2.4, 15.301, 0.0], [0.0, 0.0, 25.943]], "atoms": ["Al 1.79 5.29 0.33", "Al 3.11 7.76 0.40", "Al -0.21 3.18 0.52", "Al 4.50 0.01 0.56", "Al -0.64 11.45 1.08", "Cu 0.68 7.41 1.14", "Al 1.67 9.78 1.27", "Al -0.37 14.63 1.68", "Al 1.78 12.77 1.87", "Cu 3.28 1.59 2.11", "Cu 0.88 1.53 2.12", "Al -0.48 5.51 2.23", "Al 2.00 3.73 2.56", "Al -0.62 8.75 2.75", "Al 1.94 6.82 3.12", "Cu 2.99 10.94 3.20", "Cu 0.61 10.93 3.22", "Al 2.02 15.00 3.43", "Al -0.50 13.09 3.84", "Al -0.39 2.85 3.92", "Al 2.02 0.97 4.29", "Cu 3.15 5.02 4.41", "Cu 0.75 5.00 4.43", "Al 1.83 9.11 4.54", "Al -0.48 7.21 4.95", "Al 1.89 12.25 5.07", "Al -0.56 10.40 5.40", "Cu -1.65 14.45 5.61", "Cu 0.76 14.45 5.62", "Al 1.94 3.22 5.79", "Al 4.35 1.34 6.17", "Al 1.91 6.37 6.21", "Al -0.45 4.48 6.61", "Cu 3.07 8.57 6.71", "Cu 0.67 8.57 6.75", "Al -0.45 12.62 6.95", "Al 1.90 10.76 7.30", "Al 1.96 0.49 7.41", "Al 1.95 13.89 7.79", "Cu 3.15 2.67 7.97", "Cu 0.75 2.68 7.99", "Al -0.56 6.76 8.06", "Al 1.89 4.85 8.46", "Al -0.52 9.94 8.51", "Al 1.86 8.02 8.90", "Cu -1.66 12.08 9.12", "Cu 0.76 12.06 9.17", "Al 4.41 0.85 9.27", "Al -0.30 14.25 9.61", "Al -0.52 4.02 9.78", "Al 2.02 2.15 10.16", "Cu 0.61 6.20 10.20", "Cu 3.02 6.18 10.25", "Al 1.86 10.24 10.48", "Al -0.62 8.45 10.67", "Al 2.10 13.39 10.98", "Al -0.54 11.47 11.27", "Cu 0.93 0.24 11.28", "Cu 3.33 0.28 11.52", "Al 1.77 4.47 11.72", "Al 1.75 7.69 11.75", "Al 4.40 2.47 12.09", "Cu -0.60 5.09 12.17", "Cu 3.02 9.72 12.65", "Cu 1.94 2.02 12.73", "Al 0.15 13.60 12.85", "Al 0.61 10.01 13.30", "Al -0.71 7.54 13.37", "Al 2.61 12.12 13.50", "Al -2.10 15.29 13.53", "Al 3.04 3.85 14.06", "Cu 1.72 7.89 14.11", "Al 0.73 5.52 14.24", "Al 2.77 0.67 14.65", "Al 0.62 2.53 14.84", "Cu -0.88 13.71 15.08", "Cu 1.52 13.77 15.09", "Al 2.88 9.79 15.21", "Al 0.40 11.57 15.53", "Al 3.02 6.55 15.73", "Al 0.46 8.49 16.09", "Cu -0.59 4.36 16.17", "Cu 1.79 4.37 16.19", "Al 0.38 0.30 16.40", "Al 2.90 2.21 16.81", "Al 2.79 12.45 16.89", "Al 0.38 14.33 17.26", "Cu -0.75 10.28 17.38", "Cu 1.65 10.30 17.40", "Al 0.57 6.19 17.52", "Al 2.88 8.09 17.92", "Al 0.51 3.05 18.04", "Al 2.96 4.90 18.38", "Cu 4.05 0.85 18.58", "Cu 1.64 0.85 18.59", "Al 0.46 12.08 18.76", "Al -1.95 13.96 19.14", "Al 0.49 8.93 19.19", "Al 2.85 10.82 19.59", "Cu -0.67 6.73 19.68", "Cu 1.73 6.73 19.72", "Al 2.85 2.68 19.92", "Al 0.50 4.54 20.27", "Al 0.44 14.81 20.38", "Al 0.45 1.41 20.76", "Cu -0.75 12.63 20.94", "Cu 1.65 12.62 20.96", "Al 2.96 8.54 21.03", "Al 0.51 10.45 21.43", "Al 2.92 5.37 21.48", "Al 0.54 7.28 21.88", "Cu 4.06 3.22 22.10", "Cu 1.64 3.24 22.14", "Al -2.01 14.45 22.24", "Al 2.70 1.05 22.59", "Al 2.92 11.28 22.76", "Al 0.38 13.16 23.13", "Cu 1.79 9.10 23.17", "Cu -0.62 9.12 23.22", "Al 0.54 5.06 23.45", "Al 3.02 6.85 23.64", "Al 0.30 1.91 23.95", "Al 2.94 3.83 24.24", "Cu 1.47 15.06 24.25", "Cu -0.93 15.02 24.49", "Al 0.63 10.83 24.70", "Al 0.65 7.61 24.72", "Al -2.00 12.83 25.06", "Cu 3.00 10.21 25.14", "Cu -0.62 5.58 25.62", "Cu 0.46 13.28 25.70", "Al 2.25 1.70 25.83"]}, "notes_on_the_results": {"doubts": ["Few or none of the search's random starts led straight to this form, so a lower one may well exist.", "These k-points put a normal stress of 0.2 GPa on the perfect crystal, so the excess volume may be a few hundredths of an Å off."]}, "run_times": ["search for the boundary's low forms, on the learned potential NEP89 (in LAMMPS) and the learned potential PET-MAD, 4 runs: 1,399 to 1,788 s each on 16 vCPUs (AMD EPYC, Intel Xeon).", "r²SCAN relaxation of the bulk, in our DFT code (6 atoms): 121 s on 16 vCPUs (AMD EPYC).", "r²SCAN relaxation of one form of the boundary, with single points of it and of the perfect crystal, in our DFT code, 3 runs (132 atoms): 164 to 304 s each on 32 vCPUs (AMD EPYC).", "r²SCAN single points of the bicrystal and the perfect crystal, in our DFT code, 3 runs (132 atoms): 378 to 803 s each on 32 vCPUs (AMD EPYC, Intel Xeon).", "search for the weakest cut, on the learned potential PET-MAD (132 atoms): 166 s on 16 vCPUs (AMD EPYC).", "r²SCAN relaxation and single point of the cleaved cell, in our DFT code, 2 runs (132 atoms): 616 to 1,410 s each on 32 vCPUs (AMD EPYC, Intel Xeon).", "PBEsol relaxation of the bulk, in our DFT code (6 atoms): 106 s on 16 vCPUs (AMD EPYC).", "PBEsol single points of the bicrystal and the perfect crystal, in our DFT code (132 atoms): 264 s on 32 vCPUs (Intel Xeon).", "PBEsol single point of the cleaved cell, in our DFT code (132 atoms): 240 s on 32 vCPUs (AMD EPYC).", "RPBE relaxation of the bulk, in our DFT code (6 atoms): 94 s on 16 vCPUs (AMD EPYC).", "RPBE single points of the bicrystal and the perfect crystal, in our DFT code (132 atoms): 274 s on 32 vCPUs (Intel Xeon).", "RPBE single point of the cleaved cell, in our DFT code (132 atoms): 833 s on 32 vCPUs (Intel Xeon)."]}